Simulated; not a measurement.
{"title": "Ordered monolayers of R–NH₂ (R = butyl) on bare Ru(10-10)", "method": "Plane-wave PAW DFT in VASP 6.6.1, at 0 K with no vibrations. rev-vdW-DF2 relaxed the structures, and r²SCAN+rVV10, optB88-vdW and BEEF-vdW are single points on those. The three vdW-DFs use VASP's recommended PAW datasets at 500 eV, and r²SCAN+rVV10 harder ones at 600 eV. The single points have real-space projectors, a dipole correction and on a metal a finer mesh of k-points than the relaxations. Smearing is Gaussian, of 0.15 eV on a metal and otherwise 0.03, and energies are extrapolated to none. At each density, rigid molecules with extended chains were packed from random starts, the learned potential PET-MAD-S with D3 relaxed and varied the best of those, and DFT relaxed the lowest few. The free molecule is the lowest of up to four conformers, with its chain extended.", "known_errors": "This kind of calculation missed our marks against measured monolayers, each of which was compared at its measured density, or else at the one with the lowest energy per molecule. For 33 layers the change of work function was off by 0.5 to 0.6 eV (69 to 87%, by the functional), mostly too negative, which is about as poor as guessing one value. Only 8 of those were measured from a clean face, and there rev-vdW-DF2 was off by 0.4 eV (56%). The tilts of 22 were off by 23° (109%), mostly too large. The thicknesses of 13 were off by 18%, and the densities of 18 by 19%, both mostly too small. The energies are unchecked. A second, harder search of 55 random layers found a packing over 0.1 eV lower for 3 of them, by up to 0.3 eV (16%). It moved their changes of work function, which depend strongly on the packing, by about 0.14 eV (12%) on average, and by up to 1.6 eV. Finer k-points moved 16 layers' energies by at most 0.02 eV (0.3% on average). The layer is a perfect crystal with at most three molecules in its cell, on a flat face. So small a cell can space the heads unevenly, which overstates a layer's crowding. A real layer has disordered chains, domains and pinholes, and may rebuild the face, as thiolates do on Cu, Ag and Au by binding adatoms. The search started from the stated form of the head, with acidic protons free to move, so another form may be lower. No barrier to forming the layer, or to its falling apart, was calculated. The energies leave out the entropy that a gas loses on binding, and any solvent, so they don't by themselves say which density forms. ", "face": {"name": "bare Ru(10-10)", "made": "The slab was cut from the bulk crystal, with 8 atomic layers. The lowest 4 are held at the bulk's places. It keeps the lattice constants of r²SCAN+rVV10, and was relaxed again in each layer's own cell.", "caveat": "In r²SCAN+rVV10 this slab is slightly lower with weak magnetic moments, which are probably an artefact of the functional. The values here are with no spin."}, "molecule": {"formula": "C₄H₁₁N", "smiles": "NCCCC", "R": "butyl"}, "equation": "R–NH₂ → RNH₂*", "notation": "* marks what is on the face, and a negative energy is downhill from the clean face and the gas. A tilt is from the face's normal, and the thickness runs from the clean face's highest atom to each molecule's highest, both other than H, and is averaged over the cell's molecules. The change of work function is that of the vacuum level over the face, against that under the slab.", "layers": [{"molecules_per_nm²": 4.36, "area_per_molecule_Å²": 22.9, "molecules_in_the_cell": 1, "k_points": "9×9", "energy_of_the_equation_per_molecule_eV": {"rev-vdW-DF2": -1.51, "r²SCAN+rVV10": -1.64, "optB88-vdW": -1.62, "BEEF-vdW": -1.01}, "energy_per_area_in_rev-vdW-DF2_eV_per_nm²": -6.6, "change_of_work_function_eV": {"rev-vdW-DF2": -2.76, "r²SCAN+rVV10": -2.79, "optB88-vdW": -2.75, "BEEF-vdW": -2.7}, "work_function_of_the_clean_slab_eV": {"rev-vdW-DF2": 5.1, "r²SCAN+rVV10": 4.84, "optB88-vdW": 5.04, "BEEF-vdW": 4.96}, "tilt_of_each_tail_degrees": [50], "thickness_Å": 5.5, "gauche_bonds_within_the_cell's_tails": 0, "each_molecule's_bonds_to_the_face_Å": ["N–Ru 2.20"], "packings_relaxed_with_the_potential": 76, "DFT's_other_packings_above_it_eV_per_molecule": [0.01, 0.03]}, {"molecules_per_nm²": 3.49, "area_per_molecule_Å²": 28.7, "molecules_in_the_cell": 2, "k_points": "5×7", "energy_of_the_equation_per_molecule_eV": {"rev-vdW-DF2": -1.59, "r²SCAN+rVV10": -1.74, "optB88-vdW": -1.69, "BEEF-vdW": -1.13}, "energy_per_area_in_rev-vdW-DF2_eV_per_nm²": -5.6, "change_of_work_function_eV": {"rev-vdW-DF2": -2.62, "r²SCAN+rVV10": -2.66, "optB88-vdW": -2.62, "BEEF-vdW": -2.51}, "work_function_of_the_clean_slab_eV": {"rev-vdW-DF2": 5.08, "r²SCAN+rVV10": 4.83, "optB88-vdW": 5.04, "BEEF-vdW": 4.95}, "tilt_of_each_tail_degrees": [76, 26], "thickness_Å": 5.2, "gauche_bonds_within_the_cell's_tails": 0, "each_molecule's_bonds_to_the_face_Å": ["N–Ru 2.22", "N–Ru 2.21"], "packings_relaxed_with_the_potential": 80, "DFT's_other_packings_above_it_eV_per_molecule": [0.01, 0.03]}], "between_the_densities": {"molecules_per_nm²_with_the_lowest_energy_per_molecule": {"rev-vdW-DF2": 3.49, "r²SCAN+rVV10": 3.49, "optB88-vdW": 3.49, "BEEF-vdW": 3.49}, "one_density_is_within_0.05_eV_of_the_lowest_in_every_method": true, "energy_of_each_added_molecule_eV": {"from 3.49 to 4.36 per nm²": {"rev-vdW-DF2": -1.2, "r²SCAN+rVV10": -1.2, "optB88-vdW": -1.4, "BEEF-vdW": -0.5}}, "note": "An added molecule's energy is a small difference between two layers, which magnifies their errors several times."}, "structure_of_one_layer": {"molecules_per_nm²": 4.36, "cell_Å": [[-2.697, 4.252, 0.0], [-2.697, -4.252, 0.0], [0.0, 0.0, 36.0]], "atoms_Å": ["Ru -2.70 -3.19 1.00 held", "Ru -1.35 -1.06 1.78 held", "Ru -4.05 1.06 3.34 held", "Ru -2.70 3.19 4.11 held", "Ru -2.70 1.07 5.72", "Ru -4.04 -1.07 6.49", "Ru -1.34 1.05 8.03", "Ru -2.70 -1.04 8.73", "Ru -2.70 1.06 1.00 held", "Ru -4.05 -1.06 1.78 held", "Ru -1.35 1.06 3.34 held", "Ru -2.70 -1.06 4.11 held", "Ru -2.70 -3.19 5.72", "Ru -1.35 -1.07 6.49", "Ru -4.06 1.05 8.03", "Ru -2.69 3.20 8.79", "N -0.01 -1.86 10.84", "C -0.91 -1.33 11.88", "C -0.44 0.00 12.43", "C -1.33 0.46 13.59", "C -0.86 1.76 14.24", "H -0.23 -2.84 10.60", "H 0.97 -1.85 11.16", "H -1.00 -2.06 12.71", "H -1.91 -1.22 11.41", "H 0.61 -0.10 12.79", "H -0.42 0.74 11.61", "H -1.37 -0.33 14.36", "H -2.36 0.58 13.22", "H 0.13 1.64 14.70", "H -0.78 2.57 13.50", "H -1.56 2.09 15.03"]}, "run_times": ["rev-vdW-DF2 relaxation of a molecule in VASP, with the learned potential PET-MAD-S choosing the steps, 2 runs (16 atoms): 189 to 276 s each on 32 vCPUs (AMD EPYC).", "single points of a molecule in VASP, in rev-vdW-DF2, optB88-vdW, BEEF-vdW (16 atoms): 224 s on 32 vCPUs (AMD EPYC).", "single points of a molecule in VASP, in r²SCAN+rVV10 (16 atoms): 197 s on 32 vCPUs (Intel Xeon).", "search over packings with the learned potential PET-MAD-S and D3 (32 atoms): 225 s on 16 vCPUs (AMD EPYC).", "rev-vdW-DF2 relaxation in VASP, with the learned potential PET-MAD-S choosing the steps, 9 runs (16 to 40 atoms): 628 to 3,150 s each on 16 vCPUs (AMD EPYC, Intel Xeon).", "single points in VASP, in rev-vdW-DF2, optB88-vdW, BEEF-vdW, 6 runs (16 to 40 atoms): 1,884 to 9,264 s each on 16 vCPUs (AMD EPYC, Intel Xeon).", "single points in VASP, in r²SCAN+rVV10, 4 runs (16 to 72 atoms): 3,032 to 12,962 s each on 32 vCPUs (AMD EPYC).", "single points in VASP, in rev-vdW-DF2, with spin (32 atoms): 1,076 s on 16 vCPUs (AMD EPYC).", "search over packings with the learned potential PET-MAD-S and D3 (72 atoms): 328 s on 32 vCPUs (AMD EPYC).", "rev-vdW-DF2 relaxation in VASP, with the learned potential PET-MAD-S choosing the steps, 3 runs (72 atoms): 2,555 to 3,671 s each on 32 vCPUs (AMD EPYC).", "single points in VASP, in rev-vdW-DF2, optB88-vdW, BEEF-vdW, 2 runs (72 atoms): 6,085 to 8,424 s each on 32 vCPUs (AMD EPYC).", "single points in VASP, in rev-vdW-DF2, with spin (72 atoms): 1,990 s on 32 vCPUs (Intel Xeon)."]}